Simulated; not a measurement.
{"formula": "AgAl5Se8", "space_group": "C2", "property": "elastic stiffness", "method": {"name": "r²SCAN, from the stresses under strains of about 1% with the atoms relaxed, at 0 K", "program": "dft", "known_error": "In our tests of r²SCAN on semiconductors and insulators without moments, the bulk modulus was typically 6% from the measured one (167 crystals), and the shear modulus 4%, mostly too high (57)."}, "notes": ["The constants are the independent ones, in Voigt's notation, with x along a and y in the plane of a and b.", "The first three moduli are a polycrystal's, as Hill's means of Reuss's and Voigt's bounds, and they give the sound speeds and the Debye temperature. The hydrostatic bulk modulus is a single crystal's, in the limit of zero pressure. The minimum conductivity is Cahill's estimate of what vibrations alone would carry in the same solid fully disordered, at high temperature, and isn't the crystal's.", "An elastically stable crystal can still have unstable vibrations.", "The remaining notes are on the crystal's structure and ground state.", "r²SCAN puts Cu's and Ag's filled d levels too high, so such a compound's gap is typically 0.6 to 1.1 eV too narrow, and can close."], "values": {"bulk_modulus_GPa": 41.5, "shear_modulus_GPa": 22.4, "young_modulus_GPa": 57.0, "poisson_ratio": 0.27, "elastically_stable": true, "elastic_constants_GPa": {"C11": 72.5, "C12": 34.0, "C13": 15.0, "C22": 63.4, "C23": 34.2, "C33": 72.9, "C44": 30.9, "C55": 15.0, "C66": 32.9, "C15": 0.7, "C25": 0.3, "C35": 0.2, "C46": 0.1}, "density_g_per_cm3": 4.17, "hydrostatic_bulk_modulus_GPa": 41.4, "bulk_modulus_bounds_GPa": [41.4, 41.7], "shear_modulus_bounds_GPa": [20.7, 24.1], "universal_anisotropy_index": 0.85, "bulk_over_shear_modulus": 1.85, "young_moduli_along_x_y_z_GPa": [54.0, 36.9, 54.2], "linear_compressibilities_along_x_y_z_per_TPa": [9.11, 6.03, 9.02], "longitudinal_sound_speed_km_per_s": 4.14, "transverse_sound_speed_km_per_s": 2.32, "mean_sound_speed_km_per_s": 2.58, "debye_temperature_K": 263, "minimum_lattice_thermal_conductivity_W_per_m_K": 0.57}, "structure": {"cell": {"a": 7.947, "b": 10.951, "c": 7.997, "beta": 90.53}, "sites": [["Ag", "2a", 0, 0, 0], ["Al", "2a", 0, 0.4781, 0], ["Al", "2b", 0, 0.01, 0.5], ["Al", "2b", 0, 0.492, 0.5], ["Al", "4c", 0.2365, 0.2435, 0.2487], ["Se", "4c", 0.0048, 0.6182, 0.7517], ["Se", "4c", 0.018, 0.1365, 0.7348], ["Se", "4c", 0.241, 0.3534, 0.9953], ["Se", "4c", 0.2431, 0.8702, 0.4977]], "relaxed_in": "r²SCAN", "starting_structure": "a guess, made by putting other elements into another crystal's structure, and relaxing or resizing it with learned potentials"}, "ground_state": {"method": "r²SCAN", "program": "dft", "energy_above_hull_meV_per_atom": 9, "magnetic_order": "none"}, "run_times": {"this_property": ["r²SCAN relaxation in a fixed cell for the elastic constants, 9 runs (14 atoms, 60 k-points): from 28 s to 63 s (both of those: 5 steps) on 16 vCPUs (Intel Xeon), summing to 5.7 min."]}}